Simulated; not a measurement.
{"formula": "BaGaSn", "space_group": "P-6m2", "property": "orbital make-up of the electronic states", "method": {"name": "r²SCAN, with Löwdin's projections of the states", "program": "our DFT code", "known_error": "In our tests on 61 crystals, our DFT code and VASP agreed within 0.05 eV on a centre and 1 point on a share nine times in ten, but another choice of orbitals often changes a share by 10 to 60% of itself, and typically moves a centre by 0.1 eV, or by 0.3 for an early metal's d and 0.7 for a metal's p."}, "notes": ["Our DFT code projects the states on free atoms' orbitals, made orthogonal by Löwdin's method, and our own script averages over energy, so counts and shares are approximate.", "A shell's centre is the mean energy of the middle 80% of its filled states, over all its element's atoms, and its marks are the means around their 10% and 90% points. Its count includes its share of the bonds, so a formally empty shell has one too.", "Energies are from the Fermi level, and states are counted down to −17 eV. A shell may have gaps between its marks, so its centre is a mean and needn't be a level. Weight in a distant band can pull a mark far out, and the centre too.", "Densities of states are of both spins, and are converged to about 5%, except beside narrow peaks and in dips. Those at the Fermi level are averaged over about 0.1 eV, so beside a steep edge they take in its tail.", "The rest of the states lies in shells that aren't named, such as most elements' outer s, or in no orbital, as between the atoms. Most metals' empty p shells aren't projected on, so their neighbours' counts and shares take in part of that weight.", "The empty d shell of Ba is projected on for the shares, and not for the counts.", "The d shell of Ba is wide enough to take in part of the neighbours' states, so its weight at the Fermi level can be too high.", "These states are calculated without spin–orbit coupling, which would split Ba 5p and Sn 5p."], "caution": "The crystal's structure or ground state is in some doubt; see the notes after the results.", "values": {"filled_shells": {"Ba 5p": {"electrons_per_atom": 6.0, "centre_eV": -14.01, "lower_mark_eV": -14.2, "upper_mark_eV": -13.7}, "Ga 4s": {"electrons_per_atom": 1.2, "centre_eV": -6.92, "lower_mark_eV": -9.3, "upper_mark_eV": -3.5}, "Ga 4p": {"electrons_per_atom": 2.6, "centre_eV": -2.77, "lower_mark_eV": -8.3, "upper_mark_eV": -0.4}, "Sn 5s": {"electrons_per_atom": 1.3, "centre_eV": -7.95, "lower_mark_eV": -9.5, "upper_mark_eV": -4.3}, "Sn 5p": {"electrons_per_atom": 3.2, "centre_eV": -2.71, "lower_mark_eV": -7.0, "upper_mark_eV": -1.1}}, "states_at_the_fermi_level_per_eV_per_atom": 0.44, "mean_states_per_eV_per_atom_in_ranges_from_the_fermi_level": {"−1.5 to 0 eV": 0.39, "−0.3 to 0 eV": 0.49, "0 to 0.3 eV": 0.44, "0 to 1.5 eV": 0.53}, "shares_at_the_fermi_level_percent": {"Ba 5d": 49, "Ga 4p": 26, "Sn 5p": 15, "Ga 4s": 4, "Sn 5s": 3, "the rest": 3}, "states_at_the_fermi_level_per_eV_per_atom_of_its_element": {"Ba 5d": 0.65, "Ga 4s": 0.058, "Ga 4p": 0.34, "Sn 5s": 0.04, "Sn 5p": 0.2}}, "structure": {"cell": {"a": 4.616, "c": 5.173}, "sites": [["Ba", "1a", 0, 0, 0], ["Ga", "1d", "1/3", "2/3", 0.5], ["Sn", "1f", "2/3", "1/3", 0.5]], "relaxed_in": "r²SCAN", "starting_structure": "a guess, made by putting other elements into another crystal's structure, and relaxing or resizing it with learned potentials"}, "ground_state": {"method": "r²SCAN", "program": "our DFT code", "energy_above_hull_meV_per_atom": 28, "magnetic_order": "none"}, "notes_on_the_results": {"notes": ["Within 1.5 eV of the Fermi level the density of states, per eV and atom and averaged over about 0.1 eV, is highest (1.05) at the lower end of that range. Within 1.5 eV of the Fermi level it is lowest (0.029) at −0.90 eV.", "The remaining notes are on the crystal's structure and ground state.", "The crystal lies 28 meV per atom above another structure of this formula, one built by analogy with a form of BaGaGe, in space group P6_3/mmc."]}, "run_times": {"this_property": ["Our DFT code, r²SCAN single point with density of states, 2 runs (3 atoms, 567 k-points, 3,757-point k-mesh for the density of states): 42 to 49 s each on 4 vCPUs (Intel Xeon).", "Of these, the runs added for the analysis of the shells (methods run: r²SCAN) used 3.3 vCPU-minutes.", "Of these, the runs added for the analysis of the Fermi level (methods run: r²SCAN) used 2.8 vCPU-minutes.", "A calculation may also rest on runs that weren't added for it."]}}